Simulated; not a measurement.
{"formula": "Zr13S24", "space_group": "P-1", "property": "surface energy and work function", "of": {"face": "(1 1 3)", "terminations": ["ZrS2 (out of Zr7S12), with Zr2S5 (out of Zr6S12) at 1.83 Å, Zr6S10 (out of Zr7S12) at 3.67 Å and Zr6S12 at 5.51 Å beneath it as cut", "ZrS2 (out of Zr7S12), with Zr4S7 (out of Zr6S12) at 1.84 Å, Zr6S10 (out of Zr7S12) at 3.67 Å and Zr6S12 at 5.51 Å beneath it as cut"]}, "method": {"name": "r²SCAN on a slab", "program": "dft"}, "notes": ["The cut isn't flat, but goes round some atoms.", "The cut breaks 10.8 Zr–S (2.55 to 2.66 Å) bonds per nm², for the two new faces together.", "The slab's two sides differ, so its energy and stress are their means, and any pair of numbers is in the order of the terminations.", "The slab is bare and stoichiometric. A learned potential (PET-OMat) chose its cut and starting positions, from which r²SCAN relaxed it, with its middle held."], "caution": "Some of these results are doubtful; see the notes after them.", "values": {"mean_surface_energy_J_per_m2": null, "work_function_eV": null}, "structure": {"cell": {"a": 9.53, "b": 9.534, "c": 11.012, "alpha": 67.29, "beta": 67.23, "gamma": 83.78}, "sites": [["Zr", "1a", 0, 0, 0], ["Zr", "1c", 0, 0.5, 0], ["Zr", "1d", 0.5, 0, 0], ["Zr", "2i", 0.0055, 0.5044, 0.6602], ["Zr", "2i", 0.249, 0.2577, 0.1667], ["Zr", "2i", 0.2505, 0.2561, 0.4959], ["Zr", "2i", 0.2598, 0.2594, 0.8271], ["Zr", "2i", 0.4916, 0.0012, 0.3346], ["S", "2i", 0.0386, 0.7077, 0.0849], ["S", "2i", 0.0368, 0.7044, 0.4175], ["S", "2i", 0.0362, 0.7026, 0.7546], ["S", "2i", 0.2089, 0.0445, 0.0815], ["S", "2i", 0.2109, 0.0447, 0.7499], ["S", "2i", 0.211, 0.0501, 0.4128], ["S", "2i", 0.2853, 0.4574, 0.2527], ["S", "2i", 0.288, 0.4582, 0.9194], ["S", "2i", 0.2906, 0.4583, 0.5818], ["S", "2i", 0.4586, 0.7967, 0.2481], ["S", "2i", 0.4664, 0.7987, 0.5779], ["S", "2i", 0.4653, 0.7986, 0.913]], "relaxed_in": "r²SCAN", "starting_structure": "a guess, made by putting other elements into another crystal's structure, and relaxing or resizing it with learned potentials", "slab": {"atoms": 111, "thickness_A": 11.0, "surface_cell": {"a": 12.73, "b": 19.27, "gamma": 70.8}}}, "ground_state": {"method": "r²SCAN", "program": "dft", "energy_above_hull_meV_per_atom": 16, "magnetic_order": "none"}, "notes_on_the_results": {"notes": ["More than 3.5 Å below the face, neighbouring atoms move 0.8 Å against each other as the slab relaxes, so it may no longer be a piece of this crystal. So its figures are unreliable, and none is given as a value.", "The remaining notes are on the crystal's structure and ground state.", "The ground state's Fermi level lies about 0.6 eV above a gap of about 1.1 eV, with 4 electrons between them for every 37 atoms."], "on_the_method": {"known_error": "None applies, since it gives no value."}}, "run_times": {"this_property": ["The learned potential PET-OMat, first guess at the structure, which DFT may not use (37 atoms): 14 s on 4 vCPUs (Intel Xeon).", "The learned potential PET-OMat, screening and relaxations of candidate slabs, 4 runs: from 77 s (at most 112 atoms, 1 face) to 3.1 min (at most 112 atoms, 13 faces) on 16 vCPUs (Intel Xeon), summing to 7.5 min.", "r²SCAN relaxation in a fixed cell, 4 runs (cell with vacuum): from 3.2 min (74 atoms, 16 k-points, 6 steps) to 6.4 min (111 atoms, 6 k-points, 7 steps) on 16 vCPUs (Intel Xeon), summing to 19 min.", "r²SCAN single point, 7 runs: from 74 s (37 atoms, 252 k-points) to 5.2 min (111 atoms, 15 k-points, cell with vacuum) on 16 vCPUs (Intel Xeon), summing to 19 min.", "Together these used 12 vCPU-hours.", "These runs were for 4 cuts of its faces together."]}}